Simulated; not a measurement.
{"material": "Fm-3m LaTe(100) on R-3 MgPSe₃(0001)", "family": "metals on semiconductors and insulators", "design": {"substrate": "MgPSe3", "film": "LaTe", "fit": 1}, "method": "One abrupt interface between two stoichiometric slabs in vacuum, at 0 K, with the film strained to the substrate. Indices are on the axes of each space group's standard setting. Each crystal was relaxed beforehand in r²SCAN+rVV10 in VASP. The learned potential PET-MAD ranked its faces and endings, and with D3 chose the arrangement, and but for magnetic metals and some other magnets set the film's thinning and inner displacements and each slab's far face, which DFT holds as they are. r²SCAN+rVV10 in our DFT code (PAW, 480 eV, dipole correction) relaxed up to 6 Å on each side of the interface, and the same atoms of each slab alone, for up to three pairs of endings. The values are those of the pair with the highest work of separation less the cost of its two cuts, which is the potential's less what the bare slabs gain in DFT. Band edges are those of the unstrained bulk crystals in HSE06, plus any spin–orbit shift from r²SCAN in VASP, lined up by the atoms' potentials in each slab's middle, and followed to the interface along any field there.", "check_against_measurements": {"summary": "The barriers were compared with published measurements on 249 pairs, whatever face was measured and with a pair's two barriers related by its measured gap, and were 0.45 eV off for electrons and 0.53 for holes (root mean square), with the largest misses on wide gaps. Their differences between two substrates under one metal beat predicting none, though for electrons only narrowly without the gaps of over 5 eV, but those between two metals on one substrate didn't: they were 0.44 eV off against 0.38, though 70% of those measured at 0.2 eV or more had the right sign. The works were compared with those of 62 pairs, mostly from liquid drops on ceramics or glass and then raised by 28% (the median by which the solid metals' calculated surface energies exceed their liquids' measured surface tensions), and were 0.76 J/m² too high on average, most of all on nitrides, SiC and diamond, and their differences were worse than predicting none (1.04 against 0.54 J/m²). The dipole is unchecked. Where two metals' barriers were calculated to differ by 0.65 eV or more, the measured difference was typically a third of that, so a ranking of metals is the calculation's, and may not hold in real contacts. The 25 electron barriers that were calculated at 0.6 eV or less, with 1.5 eV or more for holes, were 0.5 eV too low on average. About a fifth of the library was added after this comparison: most of its magnets, ordered alloys and semimetals, every crystal of over 24 atoms, and those with Pr, Nd or a noble gas. Eleven electron barriers with those metals, seven of them Cr's, were then 0.77 eV off, or 0.43 without Cr on BN, which was 2.2 eV too low. Three more were stopped unfinished.", "properties": {"electron barrier": {"bar": "missed, with an error in a change of substrate of 0.63 eV, against a bar of 0.40 and 1.31 for predicting no change", "least_change_taken_as_resolved": "0.65 eV"}, "hole barrier": {"bar": "missed, with an error in a change of substrate of 0.80 eV, against a bar of 0.40 and 1.71 for predicting no change", "least_change_taken_as_resolved": "0.8 eV"}}, "failed": {"a barrier's change between two metals on one substrate": "an error of 0.44 eV, against a bar of 0.40 and 0.38 for predicting no change", "work of separation": "an error in a change of 1.04 J/m², against a bar of 0.45 and 0.54 for predicting no change"}}, "known_limit": "Against measurements of liquid metals on crystals with a gap, this method's works of separation did worse than predicting no change. They are those of ideal, clean faces, and can be many times the measured ones, above all on diamond, SiC and nitrides. Our DFT code often warns that a k-mesh, which is shifted off Γ, lacks the crystal's symmetry. For 107 bulk crystals with that warning, the HSE06 gaps were within 0.1 eV of VASP's. Its effect on the slabs is untested.", "warnings": ["Nothing tests how far the two crystals would react in time, or whether this interface could be grown. Other faces, endings or oxygen contents can give very different values."], "caution": "Some of these results are doubtful; see the notes after them.", "substrate": {"formula": "MgPSe3", "space_group": "R-3", "lattice_lengths_A": [6.392, 6.392, 20.19], "face": "(0001)", "cells_in_the_ending": 1, "outer_planes_before_relaxing": "Se₃, P at 0.6 Å, Mg₂ at 1.7 Å, P at 2.8 Å", "on_the_relaxed_bare_face": "each element's outermost atom lies at a depth of 0.0 Å for Se, 0.6 Å for P and 1.7 Å for Mg", "hse06_gap_eV": 3.0, "r2scan_rvv10_gap_without_spin_orbit_coupling_eV": 2.45, "spin_orbit_coupling_included": true, "bare_ionisation_energy_eV": 6.61, "bare_electron_affinity_eV": 3.61}, "film": {"formula": "LaTe", "space_group": "Fm-3m", "lattice_lengths_A": [6.466, 6.466, 6.466], "face": "(100)", "cells_in_the_ending": 1, "outer_planes_before_relaxing": "LaTe, LaTe at 3.2 Å", "on_the_relaxed_bare_face": "each element's outermost atom lies at a depth of 0.0 Å for Te and 0.4 Å for La", "note": "The lattice lengths are the unstrained crystal's, and the bare levels the strained film's.", "bare_work_function_eV": 2.75}, "fit": "5 cells of LaTe(100) on 3 of MgPSe₃(0001), with [001] along [1-210], in 106.1 Å² and 130 atoms; the film is strained by +2.7% and −1.1% in the plane and +0.1% along its normal", "values": {"electron_barrier_eV": 0.75, "hole_barrier_eV": 2.26, "work_of_separation_J_per_m2": 1.15, "shortest_distance_across_A": 2.85, "interface_dipole_eV": -1.6}, "standard_errors": {}, "definitions": {"electron_barrier_eV": "The substrate's conduction edge less the Fermi level.", "hole_barrier_eV": "The Fermi level less the substrate's valence edge.", "work_of_separation_J_per_m2": "The energy to part the interface into two relaxed slabs, with the film still strained.", "shortest_distance_across_A": "The shortest distance between an atom of the substrate and one of the film.", "interface_dipole_eV": "How far joining raises the film's levels against the substrate's, from where a common vacuum level puts them."}, "search": ["the learned potential PET-MAD, with D3's dispersion, relaxed 32 placings, and has a work of separation of 1.24 J/m² for this one", "MgPSe₃ ends, before relaxing and in one cell of its face, in Se₃, P at 0.6 Å, Mg₂ at 1.7 Å, P at 2.8 Å", "LaTe ends, before relaxing and in one cell of its face, in LaTe, LaTe at 3.2 Å"], "other_endings": [], "bonding": "shortest distance across 2.85 Å (La–Se, the film's atom first); contacts within 1.17 times their covalent radii and 0.7 Å of both atoms' shortest: La–Se 13.2 per nm² at 2.85–3.44 Å, La–P 1.9 per nm² at 2.90–2.98 Å", "structure": {"cell_A": [[6.392, 0.0, 0.0], [-3.196, 16.606, 0.0], [0.0, 0.0, 43.2]], "symbols": "Se Se Se P Mg Mg P Se Se Se Se Se Se P Mg Mg P Se Se Se Se Se Se P Mg Mg P Se Se Se Se Se Se P Mg Mg P Se Se Se Se Se Se P Mg Mg P Se Se Se Se Se Se P Mg Mg P Se Se Se Se Se Se P Mg Mg P Se Se Se Se Se Se P Mg Mg P Se Se Se Se Se Se P Mg Mg P Se Se Se La Te La Te La Te La Te La Te La Te La Te La Te La Te La Te La Te La Te La Te La Te La Te La Te La Te La Te La Te La Te", "substrate_atoms": 90, "positions_from_the_learned_potential_A": [[4.24, 3.67, 6.65], [4.25, 0.02, 6.65], [1.08, 1.84, 6.65], [3.19, 1.84, 7.25], [-0.0, 3.69, 8.36], [6.39, 0.0, 8.37], [3.2, 1.85, 9.46], [2.15, 0.02, 10.07], [2.13, 3.67, 10.07], [5.3, 1.86, 10.07], [1.04, 1.84, 13.36], [4.27, 3.72, 13.36], [1.09, 5.51, 13.36], [0.0, 0.0, 13.96], [3.2, 1.85, 15.04], [0.0, 3.69, 15.09], [3.2, 5.54, 16.18], [2.16, 3.7, 16.78], [5.32, 1.82, 16.78], [2.11, 0.02, 16.78], [1.1, 5.39, 19.98], [1.0, 1.83, 20.31], [4.34, 3.58, 20.24], [0.04, 3.67, 20.91], [3.31, 5.68, 21.44], [3.03, 1.93, 22.02], [0.13, 3.93, 23.15], [4.74, 1.48, 23.84], [-1.04, 5.83, 23.23], [2.34, 4.29, 23.47], [1.05, 9.21, 6.65], [1.05, 5.55, 6.65], [4.28, 7.37, 6.65], [-0.0, 7.38, 7.25], [3.19, 9.23, 8.36], [3.19, 5.54, 8.37], [-0.0, 7.38, 9.46], [-1.05, 5.55, 10.07], [-1.06, 9.2, 10.07], [2.11, 7.39, 10.07], [4.23, 7.37, 13.36], [1.07, 9.26, 13.36], [-2.11, 11.05, 13.36], [3.2, 5.54, 13.96], [-0.0, 7.38, 15.04], [3.2, 9.23, 15.09], [-0.0, 11.07, 16.18], [-1.04, 9.23, 16.78], [2.12, 7.35, 16.78], [5.3, 5.56, 16.78], [-2.03, 11.09, 20.0], [4.38, 7.41, 19.76], [1.29, 9.32, 19.99], [3.41, 9.2, 20.59], [0.08, 11.03, 21.73], [0.15, 7.37, 21.33], [3.47, 9.45, 22.77], [2.3, 7.59, 23.34], [1.67, 11.35, 24.01], [-0.75, 8.98, 23.18], [-2.15, 14.75, 6.65], [4.25, 11.09, 6.65], [1.08, 12.91, 6.65], [3.19, 12.92, 7.25], [-0.0, 14.76, 8.36], [-0.0, 11.07, 8.37], [3.2, 12.92, 9.46], [2.15, 11.09, 10.07], [2.13, 14.74, 10.07], [-1.09, 12.93, 10.07], [1.04, 12.91, 13.36], [-2.12, 14.79, 13.36], [1.09, 16.58, 13.36], [0.0, 11.07, 13.96], [3.2, 12.92, 15.04], [0.0, 14.76, 15.09], [3.2, 16.61, 16.18], [2.16, 14.77, 16.78], [-1.07, 12.89, 16.78], [2.11, 11.09, 16.78], [0.88, 16.55, 20.45], [0.93, 13.01, 20.24], [-2.21, 14.83, 20.41], [-0.15, 14.75, 21.12], [6.16, 0.08, 22.09], [3.07, 12.82, 21.74], [-0.21, 14.5, 23.36], [-1.37, 12.54, 23.46], [1.54, 0.75, 23.82], [2.08, 14.56, 23.66], [0.27, 6.19, 36.14], [3.46, 6.19, 36.55], [3.47, 6.19, 33.23], [0.27, 6.19, 33.07], [0.29, 6.19, 29.88], [3.49, 6.19, 29.84], [3.51, 6.12, 25.74], [0.33, 6.21, 26.68], [0.27, 12.83, 36.14], [3.46, 12.83, 36.55], [3.47, 12.83, 33.23], [0.27, 12.83, 33.07], [0.24, 12.82, 29.95], [3.43, 12.81, 29.85], [3.23, 12.82, 25.94], [0.07, 12.92, 26.87], [3.46, 9.51, 36.14], [0.27, 9.51, 36.55], [0.27, 9.51, 33.23], [3.47, 9.51, 33.07], [3.49, 9.5, 29.92], [0.3, 9.5, 29.82], [0.44, 9.62, 25.89], [3.61, 9.42, 26.72], [3.46, 2.87, 36.14], [0.27, 2.87, 36.55], [0.27, 2.87, 33.23], [3.47, 2.87, 33.07], [3.47, 2.86, 29.92], [0.27, 2.87, 29.87], [0.28, 2.6, 25.7], [3.48, 2.96, 26.82], [-2.93, 16.15, 36.14], [0.27, 16.15, 36.55], [0.27, 16.15, 33.23], [-2.93, 16.15, 33.07], [-2.95, 16.16, 29.94], [0.25, 16.16, 29.89], [0.26, 16.25, 25.7], [-2.96, 16.05, 26.85]], "relaxed_positions_A": [[4.24, 3.67, 6.65], [4.25, 0.02, 6.65], [1.08, 1.84, 6.65], [3.19, 1.84, 7.25], [-0.0, 3.69, 8.36], [6.39, 0.0, 8.37], [3.2, 1.85, 9.46], [2.15, 0.02, 10.07], [2.13, 3.67, 10.07], [5.3, 1.86, 10.07], [1.04, 1.84, 13.36], [4.27, 3.72, 13.36], [1.09, 5.51, 13.36], [0.0, 0.0, 13.96], [3.2, 1.85, 15.04], [0.0, 3.69, 15.09], [3.2, 5.54, 16.18], [2.16, 3.7, 16.78], [5.32, 1.82, 16.78], [2.11, 0.02, 16.78], [1.03, 5.43, 20.02], [0.98, 1.86, 20.33], [4.31, 3.61, 20.26], [0.0, 3.69, 20.94], [3.28, 5.72, 21.48], [3.03, 1.95, 22.06], [0.08, 3.97, 23.19], [4.77, 1.49, 23.85], [-1.07, 5.87, 23.26], [2.29, 4.27, 23.49], [1.05, 9.21, 6.65], [1.05, 5.55, 6.65], [4.28, 7.37, 6.65], [-0.0, 7.38, 7.25], [3.19, 9.23, 8.36], [3.19, 5.54, 8.37], [-0.0, 7.38, 9.46], [-1.05, 5.55, 10.07], [-1.06, 9.2, 10.07], [2.11, 7.39, 10.07], [4.23, 7.37, 13.36], [1.07, 9.26, 13.36], [-2.11, 11.05, 13.36], [3.2, 5.54, 13.96], [0.0, 7.38, 15.04], [3.2, 9.23, 15.09], [0.0, 11.07, 16.18], [-1.04, 9.23, 16.78], [2.12, 7.35, 16.78], [5.3, 5.56, 16.78], [-2.02, 11.07, 19.99], [4.38, 7.4, 19.73], [1.25, 9.33, 20.01], [3.39, 9.19, 20.56], [0.08, 11.04, 21.83], [0.11, 7.44, 21.44], [3.35, 9.49, 22.73], [2.28, 7.58, 23.32], [1.67, 11.2, 24.18], [-0.88, 9.09, 23.27], [-2.15, 14.75, 6.65], [4.25, 11.09, 6.65], [1.08, 12.91, 6.65], [3.19, 12.92, 7.25], [-0.0, 14.76, 8.36], [-0.0, 11.07, 8.37], [3.2, 12.92, 9.46], [2.15, 11.09, 10.07], [2.13, 14.74, 10.07], [-1.09, 12.93, 10.07], [1.04, 12.91, 13.36], [-2.12, 14.79, 13.36], [1.09, 16.58, 13.36], [0.0, 11.07, 13.96], [3.2, 12.92, 15.04], [0.0, 14.76, 15.09], [3.2, 16.61, 16.18], [2.16, 14.77, 16.78], [-1.07, 12.89, 16.78], [2.11, 11.09, 16.78], [0.9, 16.56, 20.45], [0.92, 13.0, 20.29], [-2.2, 14.86, 20.39], [-0.14, 14.77, 21.15], [6.14, 0.06, 22.14], [3.14, 12.83, 21.7], [-0.2, 14.52, 23.41], [-1.36, 12.58, 23.49], [1.59, 0.68, 23.79], [2.06, 14.47, 23.66], [0.26, 6.19, 36.16], [3.46, 6.19, 36.57], [3.46, 6.19, 33.24], [0.27, 6.19, 33.09], [0.29, 6.17, 29.91], [3.49, 6.19, 29.79], [3.48, 6.14, 25.86], [0.31, 6.16, 26.68], [0.26, 12.83, 36.16], [3.46, 12.83, 36.57], [3.46, 12.83, 33.24], [0.27, 12.83, 33.09], [0.24, 12.84, 29.97], [3.43, 12.82, 29.81], [3.21, 12.77, 26.09], [0.05, 13.0, 26.88], [3.46, 9.51, 36.16], [0.26, 9.51, 36.57], [0.27, 9.51, 33.24], [3.46, 9.51, 33.09], [3.48, 9.49, 29.95], [0.28, 9.5, 29.77], [0.35, 9.64, 26.17], [3.56, 9.38, 26.77], [3.46, 2.86, 36.16], [0.26, 2.86, 36.57], [0.27, 2.86, 33.24], [3.46, 2.86, 33.09], [3.48, 2.88, 29.96], [0.28, 2.86, 29.82], [0.3, 2.59, 25.74], [3.5, 2.96, 26.83], [-2.93, 16.15, 36.16], [0.26, 16.15, 36.57], [0.27, 16.15, 33.24], [-2.93, 16.15, 33.09], [-2.94, 16.15, 29.97], [0.26, 16.16, 29.85], [0.27, 16.27, 25.78], [-2.95, 16.04, 26.85]], "largest_force_eV_per_A": 0.026}, "notes_on_the_results": {"warnings": ["The crystals have begun to react or mix, and the values include that. These atoms have lost at least half of their shortest bonds to their own crystal, and are bonded to the other: 2 Se of MgPSe₃ (from P to La)."]}, "run_times": ["structure search with the learned potential PET-MAD and D3 (130 atoms): 266 s on 16 vCPUs (AMD EPYC).", "r²SCAN+rVV10 potentials and edges of a bulk crystal in our DFT code (10 atoms): 7 s on 16 vCPUs (AMD EPYC).", "HSE06 band edges of a bulk crystal in our DFT code (10 atoms): 19 s on 16 vCPUs (Intel Xeon).", "r²SCAN+rVV10 relaxation of a slab in our DFT code, 3 runs (40 to 130 atoms): 57 to 1,194 s each on 16 vCPUs (AMD EPYC, Intel Xeon).", "r²SCAN+rVV10 single point of a slab in our DFT code, 3 runs (40 to 130 atoms): 50 to 305 s each on 16 vCPUs (AMD EPYC)."]}